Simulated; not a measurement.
{"material": "Pnma SrTa₂O₆(100) on Fm-3m MgSe(100)", "family": "junctions of semiconductors and insulators", "design": {"substrate": "MgSe", "film": "SrTa2O6", "fit": 1}, "method": "One abrupt interface between two stoichiometric slabs in vacuum, at 0 K, with the film strained to the substrate. Indices are on the axes of each space group's standard setting. Each crystal was relaxed beforehand in r²SCAN+rVV10 in VASP. The learned potential PET-MAD ranked its faces and endings, and with D3 chose the arrangement, and but for magnetic metals and some other magnets set the film's thinning and inner displacements and each slab's far face, which DFT holds as they are. r²SCAN+rVV10 in our DFT code (PAW, 480 eV, dipole correction) relaxed up to 6 Å on each side of the interface, and the same atoms of each slab alone, for up to three pairs of endings. The values are those of the pair with the highest work of separation less the cost of its two cuts, which is the potential's less what the bare slabs gain in DFT. Band edges are those of the unstrained bulk crystals in HSE06, plus any spin–orbit shift from r²SCAN in VASP, lined up by the atoms' potentials in each slab's middle, and followed to the interface along any field there.", "check_against_measurements": {"summary": "The valence offsets were compared with published measurements on 103 pairs, whatever face was measured, and the conduction offsets on 40, many of them derived from measured gaps. They were 0.91 and 0.93 eV off (root mean square). Half of the valence offsets were within 0.38 eV, but 19 missed by over 1 eV, and the worst by 3.9 eV. Sorted afterwards, those with a face that is said to be made neutral by a partly filled plane, or with a warning of a field, did no better than predicting no change, and those with a gap of over 6 eV were about 1.2 eV off. The work and the dipole are unchecked. About a fifth of the library was added after this comparison: most of its magnets, ordered alloys and semimetals, every crystal of over 24 atoms, and those with Pr, Nd or a noble gas.", "properties": {"valence offset": {"bar": "missed, with a mean error in a change of 0.92 eV, against a bar of 0.35 and 1.76 for predicting no change", "least_change_taken_as_resolved": "0.95 eV"}, "conduction offset": {"bar": "missed, with a mean error in a change of 0.70 eV, against a bar of 0.35 and 1.42 for predicting no change", "least_change_taken_as_resolved": "0.95 eV"}}}, "known_limit": "Our DFT code often warns that a k-mesh, which is shifted off Γ, lacks the crystal's symmetry. For 107 bulk crystals with that warning, the HSE06 gaps were within 0.1 eV of VASP's. Its effect on the slabs is untested.", "warnings": ["Only those faces of SrTa₂O₆ that have small cells were tried, so it may have one of lower energy.", "Nothing tests how far the two crystals would react in time, or whether this interface could be grown. Other faces, endings or oxygen contents can give very different values."], "caution": "Some of these results are doubtful; see the notes after them.", "substrate": {"formula": "MgSe", "space_group": "Fm-3m", "lattice_lengths_A": [5.451, 5.451, 5.451], "face": "(100)", "cells_in_the_ending": 1, "outer_planes_before_relaxing": "MgSe, MgSe at 2.7 Å", "on_the_relaxed_bare_face": "each element's outermost atom lies at a depth of 0.0 Å for Se and 0.2 Å for Mg", "hse06_gap_eV": 2.54, "r2scan_rvv10_gap_without_spin_orbit_coupling_eV": 2.47, "spin_orbit_coupling_included": true, "bare_ionisation_energy_eV": 5.51, "bare_electron_affinity_eV": 2.97}, "film": {"formula": "SrTa2O6", "space_group": "Pnma", "lattice_lengths_A": [11.004, 7.622, 5.608], "face": "(100)", "cells_in_the_ending": 1, "outer_planes_before_relaxing": "SrO₂, Ta₂O₂ at 1.3 Å, O₂ at 2.1 Å, O₂ at 2.9 Å", "on_the_relaxed_bare_face": "each element's outermost atom lies at a depth of 0.0 Å for O, 0.4 Å for Sr and 1.6 Å for Ta", "note": "The lattice lengths are the unstrained crystal's, and the bare levels the strained film's.", "hse06_gap_eV": 4.8, "r2scan_rvv10_gap_without_spin_orbit_coupling_eV": 3.81, "spin_orbit_coupling_included": true, "bare_ionisation_energy_eV": 7.98, "bare_electron_affinity_eV": 3.18}, "fit": "2 cells of SrTa₂O₆(100) on 6 of MgSe(100), with [010] along [011], in 89.1 Å² and 228 atoms; the film is strained by +3.1% and +1.1% in the plane and −1.6% along its normal", "values": {"valence_offset_eV": -3.64, "conduction_offset_eV": -1.37, "work_of_separation_J_per_m2": 0.79, "shortest_distance_across_A": 2.04, "interface_dipole_eV": -1.17, "alignment": "staggered (type II), with the lower conduction edge in SrTa₂O₆ and the higher valence edge in MgSe"}, "standard_errors": {}, "definitions": {"valence_offset_eV": "The film's valence edge less the substrate's.", "conduction_offset_eV": "The film's conduction edge less the substrate's.", "work_of_separation_J_per_m2": "The energy to part the interface into two relaxed slabs, with the film still strained.", "shortest_distance_across_A": "The shortest distance between an atom of the substrate and one of the film.", "interface_dipole_eV": "How far joining raises the film's levels against the substrate's, from where a common vacuum level puts them."}, "search": ["the learned potential PET-MAD, with D3's dispersion, relaxed 32 placings, and has a work of separation of 0.89 J/m² for this one", "MgSe ends, before relaxing and in one cell of its face, in MgSe, MgSe at 2.7 Å", "SrTa₂O₆ ends, before relaxing and in one cell of its face, in SrO₂, Ta₂O₂ at 1.3 Å, O₂ at 2.1 Å, O₂ at 2.9 Å"], "other_endings": [], "bonding": "shortest distance across 2.04 Å (O–Mg, the film's atom first); contacts within 1.17 times their covalent radii and 0.7 Å of both atoms' shortest: O–Mg 4.5 per nm² at 2.04–2.06 Å, Sr–Se 3.4 per nm² at 2.88–3.33 Å", "structure": {"cell_A": [[7.709, 0.0, 0.0], [0.0, 11.563, 0.0], [0.0, 0.0, 53.76]], "symbols": "Mg Se Mg Se Mg Se Mg Se Mg Se Mg Se Mg Se Mg Se Mg Se Mg Se Mg Se Mg Se Mg Se Mg Se Mg Se Mg Se Mg Se Mg Se Mg Se Mg Se Mg Se Mg Se Mg Se Mg Se Mg Se Mg Se Mg Se Mg Se Mg Se Mg Se Mg Se Mg Se Mg Se Mg Se Mg Se Mg Se Mg Se Mg Se Mg Se Mg Se Mg Se Mg Se O O Sr O Ta Ta O O O O O O Ta Ta O Sr O O O O Sr O Ta Ta O O O O O O Ta Ta O Sr O O O O Sr O Ta Ta O O O O O O Ta Ta O Sr O O O O Sr O Ta Ta O O O O O O Ta Ta O Sr O O O O Sr O Ta Ta O O O O O O Ta Ta O Sr O O O O Sr O Ta Ta O O O O O O Ta Ta O Sr O O O O Sr O Ta Ta O O O O O O Ta Ta O Sr O O O O Sr O Ta Ta O O O O O O Ta Ta O Sr O O", "substrate_atoms": 84, "positions_from_the_learned_potential_A": [[0.01, 3.85, 7.17], [1.93, 1.92, 6.96], [1.93, 1.93, 9.69], [7.71, 3.85, 9.8], [0.0, 3.85, 12.49], [1.93, 1.93, 12.49], [1.93, 1.93, 15.21], [0.0, 3.85, 15.21], [0.0, 3.85, 17.94], [1.93, 1.93, 17.94], [1.93, 1.91, 20.78], [0.01, 3.84, 20.53], [7.56, 0.08, 23.62], [1.93, 2.16, 23.64], [0.01, 7.71, 7.17], [1.93, 5.77, 6.96], [1.93, 5.78, 9.69], [7.71, 7.71, 9.8], [0.0, 7.71, 12.49], [1.93, 5.78, 12.49], [1.93, 5.78, 15.21], [0.0, 7.71, 15.21], [0.0, 7.71, 17.94], [1.93, 5.78, 17.94], [1.93, 5.83, 20.61], [7.71, 7.73, 20.69], [7.65, 3.86, 23.06], [1.93, 5.71, 23.21], [0.01, 11.56, 7.17], [1.93, 9.63, 6.96], [1.93, 9.64, 9.69], [7.71, 11.56, 9.8], [0.0, 11.56, 12.49], [1.93, 9.64, 12.49], [1.93, 9.64, 15.21], [0.0, 11.56, 15.21], [0.0, 11.56, 17.94], [1.93, 9.64, 17.94], [1.93, 9.64, 20.74], [0.02, 11.56, 20.75], [7.68, 7.6, 23.61], [1.93, 9.62, 23.44], [3.86, 3.85, 7.17], [5.79, 1.92, 6.96], [5.78, 1.93, 9.69], [3.85, 3.85, 9.8], [3.85, 3.85, 12.49], [5.78, 1.93, 12.49], [5.78, 1.93, 15.21], [3.85, 3.85, 15.21], [3.85, 3.85, 17.94], [5.78, 1.93, 17.94], [5.79, 1.88, 20.67], [3.84, 3.84, 20.52], [4.02, 0.08, 23.61], [5.79, 2.02, 23.31], [3.86, 7.71, 7.17], [5.79, 5.77, 6.96], [5.78, 5.78, 9.69], [3.85, 7.71, 9.8], [3.85, 7.71, 12.49], [5.78, 5.78, 12.49], [5.78, 5.78, 15.21], [3.85, 7.71, 15.21], [3.85, 7.71, 17.94], [5.78, 5.78, 17.94], [5.78, 5.84, 20.71], [3.86, 7.73, 20.68], [3.91, 3.85, 23.05], [5.77, 5.68, 23.36], [3.86, 11.56, 7.17], [5.79, 9.63, 6.96], [5.78, 9.64, 9.69], [3.85, 11.56, 9.8], [3.85, 11.56, 12.49], [5.78, 9.64, 12.49], [5.78, 9.64, 15.21], [3.85, 11.56, 15.21], [3.85, 11.56, 17.94], [5.78, 9.64, 17.94], [5.78, 9.63, 20.89], [3.84, 0.0, 20.75], [3.89, 7.61, 23.61], [5.79, 9.57, 23.61], [4.06, 7.58, 46.8], [7.58, 7.6, 46.8], [5.81, 9.17, 46.33], [1.96, 6.33, 45.32], [3.86, 6.73, 45.24], [0.07, 6.74, 45.24], [5.82, 6.99, 44.86], [7.42, 4.8, 44.93], [4.21, 4.79, 44.92], [0.44, 7.96, 43.81], [3.48, 7.95, 43.81], [1.95, 4.44, 43.18], [3.84, 9.78, 43.19], [7.69, 9.77, 43.18], [5.81, 9.29, 43.06], [1.96, 6.91, 41.97], [4.14, 5.48, 41.92], [7.49, 5.48, 41.92], [3.64, 8.79, 41.35], [0.27, 8.8, 41.35], [5.81, 7.35, 41.24], [1.96, 5.01, 40.19], [3.92, 4.46, 40.07], [0.11, 4.48, 40.07], [5.81, 9.89, 40.01], [7.38, 6.32, 39.34], [4.24, 6.33, 39.35], [0.39, 9.22, 38.5], [3.52, 9.21, 38.5], [1.96, 7.0, 37.83], [3.97, 7.37, 37.77], [0.07, 7.35, 37.78], [5.82, 7.91, 37.65], [1.96, 4.47, 36.6], [4.13, 5.9, 36.49], [7.5, 5.9, 36.49], [3.65, 8.37, 35.94], [0.27, 8.38, 35.94], [5.82, 9.81, 35.82], [1.95, 6.37, 34.78], [3.82, 6.91, 34.66], [0.01, 6.93, 34.66], [5.81, 7.27, 34.6], [7.38, 5.06, 33.93], [4.24, 5.07, 33.93], [0.4, 7.96, 33.09], [3.53, 7.95, 33.09], [1.95, 4.38, 32.42], [3.85, 9.82, 32.36], [7.65, 9.8, 32.36], [5.8, 9.26, 32.24], [1.96, 6.92, 31.2], [4.13, 5.48, 31.08], [7.5, 5.48, 31.08], [3.65, 8.8, 30.46], [0.26, 8.8, 30.47], [5.81, 7.29, 30.48], [1.96, 4.92, 29.32], [3.92, 4.42, 29.21], [0.08, 4.43, 29.21], [5.82, 10.0, 29.25], [7.35, 6.23, 28.56], [4.25, 6.24, 28.56], [0.31, 9.48, 27.58], [3.58, 9.49, 27.58], [1.94, 7.3, 27.59], [3.89, 7.61, 27.26], [7.7, 7.6, 27.26], [5.8, 7.96, 27.29], [1.97, 5.06, 26.1], [3.71, 7.02, 25.56], [0.17, 7.01, 25.56], [4.06, 1.8, 46.8], [7.58, 1.81, 46.8], [5.81, 3.39, 46.33], [1.96, 0.55, 45.32], [3.86, 0.95, 45.24], [0.07, 0.96, 45.24], [5.82, 1.21, 44.86], [7.42, 10.58, 44.93], [4.21, 10.57, 44.92], [0.44, 2.18, 43.81], [3.48, 2.17, 43.81], [1.95, 10.22, 43.18], [3.84, 4.0, 43.19], [7.69, 3.99, 43.18], [5.81, 3.51, 43.06], [1.96, 1.13, 41.97], [4.14, 11.26, 41.92], [7.49, 11.26, 41.92], [3.64, 3.01, 41.35], [0.27, 3.01, 41.35], [5.81, 1.57, 41.24], [1.96, 10.8, 40.19], [3.92, 10.24, 40.07], [0.11, 10.26, 40.07], [5.81, 4.11, 40.01], [7.38, 0.54, 39.34], [4.24, 0.54, 39.35], [0.39, 3.44, 38.5], [3.52, 3.43, 38.5], [1.96, 1.22, 37.83], [3.97, 1.59, 37.77], [0.07, 1.57, 37.78], [5.82, 2.13, 37.65], [1.96, 10.25, 36.6], [4.13, 0.12, 36.49], [7.5, 0.12, 36.49], [3.65, 2.59, 35.94], [0.27, 2.59, 35.94], [5.82, 4.03, 35.82], [1.95, 0.59, 34.78], [3.82, 1.13, 34.66], [0.01, 1.15, 34.66], [5.81, 1.49, 34.6], [7.38, 10.84, 33.93], [4.24, 10.85, 33.93], [0.4, 2.18, 33.09], [3.53, 2.17, 33.09], [1.95, 10.16, 32.42], [3.85, 4.04, 32.36], [7.65, 4.01, 32.36], [5.8, 3.47, 32.24], [1.96, 1.14, 31.2], [4.13, 11.26, 31.08], [7.5, 11.26, 31.08], [3.62, 2.99, 30.51], [0.28, 2.99, 30.51], [5.81, 1.62, 30.49], [1.96, 10.84, 29.36], [3.95, 10.33, 29.29], [0.09, 10.34, 29.3], [5.81, 4.0, 29.23], [7.36, 0.63, 28.58], [4.25, 0.63, 28.58], [0.33, 3.58, 27.48], [3.58, 3.59, 27.48], [1.95, 1.46, 27.19], [3.94, 1.65, 27.03], [7.66, 1.64, 27.03], [5.8, 2.15, 26.86], [1.95, 10.67, 26.15], [3.92, 0.48, 25.61], [7.68, 0.48, 25.62]], "relaxed_positions_A": [[0.01, 3.85, 7.17], [1.93, 1.92, 6.96], [1.93, 1.93, 9.69], [7.71, 3.85, 9.8], [0.0, 3.85, 12.49], [1.93, 1.93, 12.49], [1.93, 1.93, 15.21], [0.0, 3.85, 15.21], [0.0, 3.85, 17.94], [1.93, 1.93, 17.94], [1.93, 1.9, 20.59], [0.03, 3.82, 20.56], [7.52, 0.02, 23.63], [1.93, 2.36, 24.04], [0.01, 7.71, 7.17], [1.93, 5.77, 6.96], [1.93, 5.78, 9.69], [7.71, 7.71, 9.8], [0.0, 7.71, 12.49], [1.93, 5.78, 12.49], [1.93, 5.78, 15.21], [0.0, 7.71, 15.21], [0.0, 7.71, 17.94], [1.93, 5.78, 17.94], [1.93, 5.84, 20.59], [7.7, 7.73, 20.7], [7.68, 3.86, 23.1], [1.93, 5.79, 23.19], [0.01, 11.56, 7.17], [1.93, 9.63, 6.96], [1.93, 9.64, 9.69], [7.71, 11.56, 9.8], [0.0, 11.56, 12.49], [1.93, 9.64, 12.49], [1.93, 9.64, 15.21], [0.0, 11.56, 15.21], [0.0, 11.56, 17.94], [1.93, 9.64, 17.94], [1.93, 9.63, 20.73], [0.03, 11.59, 20.8], [7.68, 7.6, 23.58], [1.93, 9.68, 23.45], [3.86, 3.85, 7.17], [5.79, 1.92, 6.96], [5.78, 1.93, 9.69], [3.85, 3.85, 9.8], [3.85, 3.85, 12.49], [5.78, 1.93, 12.49], [5.78, 1.93, 15.21], [3.85, 3.85, 15.21], [3.85, 3.85, 17.94], [5.78, 1.93, 17.94], [5.78, 1.89, 20.68], [3.83, 3.82, 20.56], [4.05, 0.03, 23.63], [5.79, 2.01, 23.37], [3.86, 7.71, 7.17], [5.79, 5.77, 6.96], [5.78, 5.78, 9.69], [3.85, 7.71, 9.8], [3.85, 7.71, 12.49], [5.78, 5.78, 12.49], [5.78, 5.78, 15.21], [3.85, 7.71, 15.21], [3.85, 7.71, 17.94], [5.78, 5.78, 17.94], [5.78, 5.83, 20.71], [3.87, 7.73, 20.7], [3.9, 3.86, 23.1], [5.78, 5.66, 23.41], [3.86, 11.56, 7.17], [5.79, 9.63, 6.96], [5.78, 9.64, 9.69], [3.85, 11.56, 9.8], [3.85, 11.56, 12.49], [5.78, 9.64, 12.49], [5.78, 9.64, 15.21], [3.85, 11.56, 15.21], [3.85, 11.56, 17.94], [5.78, 9.64, 17.94], [5.78, 9.62, 20.84], [3.83, 0.02, 20.8], [3.88, 7.6, 23.58], [5.78, 9.54, 23.6], [4.04, 7.58, 46.82], [7.56, 7.6, 46.82], [5.79, 9.17, 46.35], [1.95, 6.33, 45.34], [3.84, 6.73, 45.26], [0.06, 6.74, 45.26], [5.8, 6.99, 44.88], [7.4, 4.8, 44.94], [4.19, 4.79, 44.94], [0.43, 7.97, 43.83], [3.47, 7.95, 43.83], [1.94, 4.44, 43.2], [3.82, 9.78, 43.2], [7.67, 9.77, 43.2], [5.79, 9.29, 43.08], [1.94, 6.91, 41.99], [4.12, 5.48, 41.93], [7.48, 5.48, 41.93], [3.63, 8.79, 41.37], [0.25, 8.8, 41.37], [5.79, 7.35, 41.26], [1.95, 5.02, 40.21], [3.9, 4.46, 40.09], [0.09, 4.48, 40.09], [5.8, 9.89, 40.03], [7.36, 6.32, 39.36], [4.23, 6.33, 39.36], [0.37, 9.22, 38.51], [3.51, 9.21, 38.52], [1.94, 7.0, 37.85], [3.95, 7.37, 37.79], [0.05, 7.35, 37.8], [5.8, 7.91, 37.67], [1.94, 4.47, 36.62], [4.11, 5.9, 36.51], [7.48, 5.9, 36.51], [3.63, 8.38, 35.96], [0.26, 8.38, 35.96], [5.8, 9.81, 35.84], [1.94, 6.37, 34.8], [3.8, 6.91, 34.68], [-0.01, 6.93, 34.68], [5.8, 7.27, 34.62], [7.37, 5.06, 33.95], [4.23, 5.07, 33.95], [0.38, 7.96, 33.11], [3.51, 7.95, 33.1], [1.94, 4.38, 32.44], [3.83, 9.82, 32.38], [7.64, 9.8, 32.38], [5.79, 9.26, 32.26], [1.94, 6.92, 31.22], [4.11, 5.48, 31.09], [7.48, 5.48, 31.1], [3.63, 8.81, 30.51], [0.25, 8.81, 30.52], [5.79, 7.3, 30.45], [1.94, 4.9, 29.35], [3.88, 4.41, 29.22], [0.05, 4.42, 29.22], [5.81, 9.97, 29.27], [7.33, 6.22, 28.57], [4.24, 6.22, 28.57], [0.31, 9.45, 27.62], [3.56, 9.45, 27.63], [1.93, 7.26, 27.61], [3.88, 7.57, 27.25], [7.69, 7.57, 27.25], [5.79, 7.94, 27.3], [1.94, 5.01, 26.07], [3.69, 7.02, 25.55], [0.17, 7.02, 25.55], [4.04, 1.8, 46.82], [7.56, 1.81, 46.82], [5.79, 3.39, 46.35], [1.95, 0.55, 45.34], [3.84, 0.95, 45.26], [0.06, 0.96, 45.26], [5.8, 1.21, 44.88], [7.4, 10.58, 44.94], [4.19, 10.57, 44.94], [0.43, 2.18, 43.83], [3.47, 2.17, 43.83], [1.94, 10.22, 43.2], [3.82, 4.0, 43.2], [7.67, 3.99, 43.2], [5.79, 3.51, 43.08], [1.94, 1.13, 41.99], [4.12, 11.26, 41.93], [7.48, 11.26, 41.93], [3.63, 3.01, 41.37], [0.25, 3.01, 41.37], [5.79, 1.57, 41.26], [1.95, 10.8, 40.21], [3.9, 10.24, 40.09], [0.09, 10.26, 40.09], [5.8, 4.11, 40.03], [7.36, 0.54, 39.36], [4.23, 0.55, 39.36], [0.37, 3.44, 38.51], [3.51, 3.43, 38.52], [1.94, 1.22, 37.85], [3.95, 1.59, 37.79], [0.05, 1.57, 37.8], [5.8, 2.13, 37.67], [1.94, 10.25, 36.62], [4.11, 0.12, 36.51], [7.48, 0.12, 36.51], [3.63, 2.59, 35.96], [0.26, 2.6, 35.96], [5.8, 4.03, 35.84], [1.94, 0.59, 34.8], [3.8, 1.13, 34.68], [-0.01, 1.15, 34.68], [5.8, 1.49, 34.62], [7.37, 10.84, 33.95], [4.23, 10.85, 33.95], [0.38, 2.18, 33.11], [3.51, 2.17, 33.1], [1.94, 10.17, 32.44], [3.83, 4.04, 32.38], [7.64, 4.01, 32.38], [5.79, 3.48, 32.26], [1.94, 1.14, 31.22], [4.11, 11.27, 31.09], [7.48, 11.27, 31.1], [3.61, 2.99, 30.55], [0.26, 2.99, 30.56], [5.79, 1.63, 30.47], [1.95, 10.83, 29.39], [3.93, 10.33, 29.3], [0.07, 10.35, 29.31], [5.79, 3.98, 29.25], [7.35, 0.61, 28.58], [4.24, 0.62, 28.58], [0.32, 3.56, 27.53], [3.55, 3.56, 27.53], [1.94, 1.37, 27.24], [3.92, 1.61, 27.0], [7.66, 1.61, 27.0], [5.79, 2.1, 26.87], [1.94, 10.63, 26.17], [3.93, 0.39, 25.64], [7.65, 0.38, 25.64]], "largest_force_eV_per_A": 0.012}, "notes_on_the_results": {"warnings": ["In the slab of SrTa₂O₆, the elements' potentials have shifted from the bulk's by amounts that differ by 0.36 eV, and their mean places its edges.", "The joined cell has rearranged, moving an atom of O in SrTa₂O₆ by 1.2 Å, and another search could end elsewhere."]}, "run_times": ["structure search with the learned potential PET-MAD and D3 (228 atoms): 417 s on 16 vCPUs (AMD EPYC).", "r²SCAN+rVV10 potentials and edges of a bulk crystal in our DFT code, 2 runs (2 to 36 atoms): 5 to 10 s each on 16 vCPUs (AMD EPYC).", "HSE06 band edges of a bulk crystal in our DFT code (2 atoms): 6 s on 16 vCPUs (AMD EPYC).", "HSE06 band edges of a bulk crystal in our DFT code (36 atoms): 20 s on 60 vCPUs (AMD EPYC).", "r²SCAN+rVV10 relaxation of a slab in our DFT code, 3 runs (84 to 228 atoms): 80 to 3,400 s each on 16 vCPUs (AMD EPYC, Intel Xeon).", "r²SCAN+rVV10 single point of a slab in our DFT code, 3 runs (84 to 228 atoms): 69 to 730 s each on 16 vCPUs (AMD EPYC, Intel Xeon)."]}